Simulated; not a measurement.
{"series": "Adsorption of the compounds MCl4 on bare CoSi₂(111), ending in a Si–Co–Si trilayer", "what_changes": "the central atom M", "about": "These values are gathered from the members' own records, and the series may have further members that aren't given here. A pair of members is compared in the methods that have both. The methods disagree on it if two put it in opposite orders, each by more than any stated margin, and it's otherwise too close to tell if one is within that margin. Signs are counted likewise. A percentage is null where the mean size is within the margin. Agreement between methods doesn't show that they're right.", "quantities": [{"quantity": "adsorption energy, in eV", "methods_and_checks": ["Plane-wave PAW DFT, with one adsorbate in a periodic slab's cell. A learned potential proposed the poses, r²SCAN+rVV10 relaxed the best, and the other functionals took its lowest structure, which they relaxed again on metals and left as it was elsewhere, so another form may be lower in them. Each value is for the lowest structure found in which the adsorbate stays whole, counted from the clean slab and the free adsorbate, and is negative for binding. A member that reacted in every start, or in effect in its lowest structure, is missing. Reactions weren't searched for and no barrier was calculated, so a member with no remark on a lower product may be only metastable too. Members can also differ in their cell, as each one's coverage shows, and unlike surfaces in their slab's thickness and in how fully they're ended."], "members": [{"member": "SiCl4", "note": "0.9 per nm²; no bond to the surface; the search also met a lower product of a reaction, at -1.46 eV in r²SCAN+rVV10; its class is unchecked against measurements", "r²SCAN+rVV10": -0.41, "rev-vdW-DF2": -0.38, "vdW-DF2": -0.38}, {"member": "TiCl4", "note": "0.9 per nm²; Ti bonded to the surface's Co at 2.43 Å; the search also met a lower product of a reaction, at -1.55 eV in r²SCAN+rVV10; its class is unchecked against measurements", "r²SCAN+rVV10": -1.17, "rev-vdW-DF2": -0.93, "vdW-DF2": -0.03}, {"member": "GeCl4", "note": "0.9 per nm²; no bond to the surface; the search also met a lower product of a reaction, at -2.44 eV in r²SCAN+rVV10; its class is unchecked against measurements", "r²SCAN+rVV10": -0.43, "rev-vdW-DF2": -0.41, "vdW-DF2": -0.42}, {"member": "ZrCl4", "note": "0.9 per nm²; Zr bonded to the surface's Co at 2.63 Å; the search also met a lower product of a reaction, at -1.79 eV in r²SCAN+rVV10; its class is unchecked against measurements", "r²SCAN+rVV10": -1.25, "rev-vdW-DF2": -0.99, "vdW-DF2": -0.31}, {"member": "SnCl4", "note": "0.9 per nm²; Cl bonded to the surface's Si at 2.26 Å, with 2 Sn–Cl bonds much stretched; the search also met a lower product of a reaction, at -3.29 eV in r²SCAN+rVV10; its class is unchecked against measurements; its own record has a doubt"}, {"member": "HfCl4", "note": "0.9 per nm²; Hf bonded to the surface's Co at 2.63 Å; the search also met a lower product of a reaction, at -1.61 eV in r²SCAN+rVV10; its class is unchecked against measurements", "r²SCAN+rVV10": -1.16, "rev-vdW-DF2": -0.89, "vdW-DF2": -0.23}]}]}